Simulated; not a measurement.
{"formula": "FrTl2F7", "space_group": "Cmmm", "property": "orbital make-up of the electronic states", "method": {"name": "r²SCAN, with Löwdin's projections of the states", "program": "our DFT code", "known_error": "In our tests on 61 crystals, our DFT code and VASP agreed within 0.05 eV on a centre and 1 point on a share nine times in ten, but another choice of orbitals often changes a share by 10 to 60% of itself, and typically moves a centre by 0.1 eV, or by 0.3 for an early metal's d and 0.7 for a metal's p."}, "notes": ["Our DFT code projects the states on free atoms' orbitals, made orthogonal by Löwdin's method, and our own script averages over energy, so counts and shares are approximate.", "A shell's centre is the mean energy of the middle 80% of its filled states, over all its element's atoms, and its marks are the means around their 10% and 90% points. Its count includes its share of the bonds, so a formally empty shell has one too.", "What a shell has below the lowest energy that is counted, as in the 2s bands of N, O and F, is left out, so its count can be short.", "Energies are from the valence-band top, and states are counted down to −12 eV, or −17 for Tl 6s. A shell may have gaps between its marks, so its centre is a mean and needn't be a level. Weight in a distant band can pull a mark far out, and the centre too.", "The shares of the highest filled and the lowest empty state are means over any states that are degenerate with them. Those within 0.3 eV can differ, since a flatter band nearby can outweigh that state.", "The rest of the states lies in shells that aren't named, such as most elements' outer s, or in no orbital, as between the atoms. Most metals' empty p shells aren't projected on, so their neighbours' counts and shares take in part of that weight.", "These states are calculated without spin–orbit coupling, which would split Tl 6p.", "The remaining notes are on the crystal's structure and ground state.", "Nearly all the compounds of Fr from which the hull is built are copies of like elements' compounds, so a missing competing phase is likelier than usual.", "The gap of a halide in r²SCAN is typically 25 to 35% too narrow, by our tests.", "With spin–orbit coupling a gap in r²SCAN is usually too narrow, so it needn't be nearer the real one than the gap without."], "structure": {"cell": {"a": 6.847, "b": 11.731, "c": 4.401}, "sites": [["Fr", "2a", 0, 0, 0], ["Tl", "4j", 0, 0.3101, 0.5], ["F", "2c", 0.5, 0, 0.5], ["F", "4i", 0, 0.299, 0], ["F", "8q", 0.1891, 0.1486, 0.5]], "relaxed_in": "r²SCAN", "starting_structure": "a guess, made by putting other elements into another crystal's structure, with its cell estimated from like compounds, by learned potentials and a fit to DFT's volumes"}, "values": {"filled_shells": {"Tl 6s": {"electrons_per_atom": 0.6, "centre_eV": -4.45, "lower_mark_eV": -5.3, "upper_mark_eV": -3.0}, "Tl 6p": {"electrons_per_atom": 0.5, "centre_eV": -2.32, "lower_mark_eV": -3.4, "upper_mark_eV": -1.2}, "F 2p": {"electrons_per_atom": 5.6, "centre_eV": -1.29, "lower_mark_eV": -3.7, "upper_mark_eV": -0.3}}, "shares_within_0.3_eV_of_the_valence_band_top_percent": {"F 2p": 91, "the rest": 9}, "shares_within_0.3_eV_of_the_conduction_band_bottom_percent": {"Tl 6s": 54, "F 2p": 21, "Tl 6p": 1, "the rest": 24}, "shares_of_the_highest_filled_state_percent": {"F 2p": 92, "the rest": 8}, "shares_of_the_lowest_empty_state_percent": {"Tl 6s": 54, "F 2p": 19, "the rest": 27}}, "ground_state": {"method": "r²SCAN", "program": "our DFT code", "energy_above_hull_meV_per_atom": 0, "magnetic_order": "none"}, "run_times": {"this_property": ["Our DFT code, r²SCAN single point with density of states (10 atoms, 150 k-points, 1,300-point k-mesh for the density of states): 23 s on 16 vCPUs (Intel Xeon)."]}}